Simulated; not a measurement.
{"property": "segregation of a dopant, solute or vacancy to a planar fault", "host": "ZrN", "host_structure": "rock-salt", "fault": "coherent twin boundary through the cations on (1 1 1)", "guest": "W on a site of Zr", "series": ["Guests on sites of Zr at the coherent twin boundary through the cations on (1 1 1) in rock-salt ZrN"], "definition": "A segregation energy is that of the cell with the guest at a site, less that with it at the reference, 8.0 Å from the fault's middle. A negative one means that the fault binds the guest. The crystal is mirrored across the boundary.", "method": "r²SCAN, with plane waves and PAW, in a fixed periodic cell of 252 sites, in which the faults lie 19 Å apart and the guest 9.7 Å from its images. The learned potential PET-MAD, which knows no charge, relaxed 12 starts, with the guest or its neighbours pushed off each site. r²SCAN relaxed every atom, from each ideal site, keeping each start's symmetry. The plane waves faded out smoothly about a cutoff of 510 eV, with Gaussian smearing of 0.2 eV, and energies are taken to zero width. It was relaxed on 3×3×1 k-points, and its energy is on 8×8×2. The DFT code's search for lower electronic states ran on each final structure, on the coarser mesh, and included magnetic ones. PBEsol and RPBE repeated the main sites as single points on r²SCAN's structures, at 480 and 480 eV. The structures were scaled by 0.993 for PBEsol and 1.007 for RPBE, which brings the pure host to that functional's own volume. There is no spin–orbit coupling, and no vibration or temperature. Neighbours are listed out to 2.80 Å, or to 1.22 times the nearest one's distance if that is more. As the guest left the centre of a far site, it was also pushed that way at each site where it had stayed at the centre, and relaxed again. The guest was also pushed 0.3 Å and relaxed again, at the twin's own site along the normal and both ways in the plane, and at the farthest site along the normal.", "known_errors": "These segregation energies haven't been checked against measurements. Wider or longer cells, or denser k-meshes, moved the energies of ten substitutional solutes in nonmagnetic elemental metals by 0.005 eV (5%) on average, and at most by 0.02. Larger cells weren't tried in compounds. A search with three times the starts and no symmetry changed one of 13 cases drawn at random, none of them an interstitial, by over 0.01 eV. That was Ni in TiN, by 0.06, which can leave its site in several directions. A metal's expansion is an estimate, corrected by the finer mesh's stress and a guessed stiffness, and can differ by 0.05 Å from its relaxed structure's.", "doubts": ["Some of these results are doubtful; see the notes after them."], "segregation_energy_on_the_site_nearest_the_fault's_middle_eV": {"r2SCAN": 0.039, "PBEsol": -0.091, "RPBE": -0.027}, "agreement": "The methods disagree on the sign. They span 0.13, or 248% of their mean size.", "lowest_site_near_the_fault": {"height_ang": -2.68, "segregation_energy_eV": {"r2SCAN": -0.051, "PBEsol": 0.03, "RPBE": -0.009}}, "sites": [{"height_ang": 0.0, "segregation_energy_eV": {"r2SCAN": 0.039, "PBEsol": -0.091, "RPBE": -0.027}, "r2SCAN": {"without_the_guest": {"neighbours_ang": "6 N at 2.339", "bader_charge_e": 1.74}, "neighbours_ang": "6 N at 2.270", "move_off_the_site_ang": 0.0, "bader_charge_e": 1.25, "segregation_on_the_coarser_mesh_eV": -0.038}}, {"height_ang": -2.68, "segregation_energy_eV": {"r2SCAN": -0.051, "PBEsol": 0.03, "RPBE": -0.009}, "r2SCAN": {"without_the_guest": {"neighbours_ang": "3 N at 2.266, 3 N at 2.285", "bader_charge_e": 2.06}, "neighbours_ang": "3 N at 2.213, 3 N at 2.328", "move_off_the_site_ang": 0.25, "bader_charge_e": 1.36, "segregation_on_the_coarser_mesh_eV": -0.097}}, {"height_ang": -5.34, "segregation_energy_eV": {"r2SCAN": -0.071}, "r2SCAN": {"without_the_guest": {"neighbours_ang": "3 N at 2.289, 3 N at 2.311", "bader_charge_e": 1.95}, "neighbours_ang": "3 N at 2.261, 3 N at 2.322", "move_off_the_site_ang": 0.14, "bader_charge_e": 1.31, "segregation_on_the_coarser_mesh_eV": -0.114}}, {"height_ang": -7.97, "role": "the reference", "stands_at_eV": 0.0, "r2SCAN": {"without_the_guest": {"neighbours_ang": "3 N at 2.286, 3 N at 2.297", "bader_charge_e": 1.98}, "neighbours_ang": "3 N at 2.274, 3 N at 2.296", "move_off_the_site_ang": 0.05, "bader_charge_e": 1.37}}], "change_in_the_fault's_energy_for_each_percent_of_those_sites_mJ_per_m2": {"about": "It's an estimate for dilute guests spread at random, with no segregation. One part sums the energies on the 3 atomic planes of Zr nearest the fault, and is uncertain by about 3.7, from the reference alone. The other is from the fault's own stress, as each per cent changes the lattice by −0.061%, taken as alike along all axes.", "r2SCAN": -4.4, "its_parts": {"from_the_sites": -1.1, "from_the_lattice": -3.3}}, "relaxation_volume_at_the_reference_from_the_cell's_pressure_r2SCAN_ang3": -4.4, "clean_fault_r2SCAN": {"energy_mJ_per_m2": 43.8, "expansion_along_the_normal_ang": 0.08, "volume_for_each_site_ang3": 12.1}, "perfect_crystal_r2SCAN": {"space_group": "Fm-3m (225)", "unstrained_cell_to_which_the_indices_refer": {"a_ang": 4.586, "b_ang": 4.586, "c_ang": 4.586, "alpha": 90.0, "beta": 90.0, "gamma": 90.0}, "bulk_modulus_at_fixed_shape_and_sites_GPa": 262}, "structures_r2SCAN": {"about": "The atoms are those nearest the guest, in Å from it, with z along the fault's normal.", "cell_ang": [[9.729, 0.0, 0.0], [-4.864, 8.425, 0.0], [0.0, 0.0, 37.212]], "at_a_height_of_0.0_ang": ["W 0.000 0.000 0.000", "N -1.571 -0.907 -1.365", "N -1.571 -0.907 1.365", "N 0.000 1.814 -1.365", "N 0.000 1.814 1.365", "N 1.571 -0.907 -1.365", "N 1.571 -0.907 1.365", "Zr 1.608 2.780 0.000", "Zr -1.603 -2.782 0.000", "Zr 3.211 0.003 0.000", "Zr 1.603 -2.782 0.000", "Zr -3.211 0.003 0.000", "Zr -1.608 2.780 0.000", "Zr 1.621 0.936 -2.693", "Zr 1.621 0.936 2.693", "Zr 0.000 -1.872 -2.693", "Zr 0.000 -1.871 2.693", "Zr -1.621 0.936 -2.693", "Zr -1.621 0.936 2.693", "N 0.000 0.000 -3.981", "N 0.000 0.000 3.981", "N 3.230 1.865 -1.392", "N 3.230 1.865 1.392", "N 0.000 -3.729 -1.392", "N 0.000 -3.729 1.392", "N -3.230 1.865 -1.392", "N -3.230 1.865 1.392"], "at_the_reference": ["W 0.000 0.000 0.000", "N -1.626 -0.939 -1.282", "N 0.000 1.878 -1.282", "N 1.626 -0.939 -1.282", "N 1.607 0.928 1.353", "N 0.000 -1.855 1.353", "N -1.607 0.928 1.353", "Zr 1.604 0.926 -2.578", "Zr 0.000 -1.852 -2.578", "Zr -1.604 0.926 -2.578", "Zr 1.604 2.777 0.048", "Zr -1.603 -2.778 0.048", "Zr 3.207 0.000 0.048", "Zr 1.603 -2.778 0.048", "Zr -3.207 0.000 0.048", "Zr -1.604 2.777 0.048", "Zr -1.607 -0.928 2.648", "Zr 0.000 1.856 2.648", "Zr 1.607 -0.928 2.648", "N 0.000 0.000 -3.906", "N 3.240 1.871 -1.277", "N 0.000 -3.741 -1.277", "N -3.240 1.871 -1.277", "N 3.240 -1.871 1.352", "N 0.000 3.741 1.352", "N -3.240 -1.871 1.352", "N 0.000 0.000 4.017"]}, "notes_on_the_results": {"doubts": ["The two farthest sites differ by 0.071 eV, or 139% of the largest energy near the fault, so the reference is that uncertain."]}, "run_times": ["r²SCAN relaxation of the perfect crystal, in the DFT code (2 atoms): 22 s on 8 vCPUs (AMD EPYC).", "a search of a boundary's structures on the learned potential PET-MAD (28 atoms): 44 s on 16 vCPUs (Intel Xeon).", "r²SCAN relaxation of a fault, with single points of it and of the perfect crystal, in the DFT code (28 atoms): 509 s on 16 vCPUs (AMD EPYC).", "a search of a guest's sites and forms on the learned potential PET-MAD (252 atoms): 76 s on 16 vCPUs (AMD EPYC).", "r²SCAN runs of the wide cell without a guest, in the DFT code, 2 runs (252 atoms): 164 to 936 s each on 16 vCPUs (AMD EPYC).", "r²SCAN relaxation and single point of a guest at one site, in the DFT code, 8 runs (252 atoms): 1,334 to 5,646 s each on 32 vCPUs (AMD EPYC, Intel Xeon).", "r²SCAN relaxation and single point of a guest at one site, in the DFT code (252 atoms): 96 s on one H100.", "PBEsol search for the perfect crystal's volume, in the DFT code (2 atoms): 23 s on 8 vCPUs (Intel Xeon).", "PBEsol single points on r²SCAN's structures, in the DFT code, 3 runs (252 atoms): 33 to 47 s each on one H100.", "RPBE search for the perfect crystal's volume, in the DFT code (2 atoms): 23 s on 8 vCPUs (Intel Xeon).", "RPBE single points on r²SCAN's structures, in the DFT code, 3 runs (252 atoms): 1,712 to 5,483 s each on 16 vCPUs (AMD EPYC 9755, Intel Xeon)."]}